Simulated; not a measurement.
{"formula": "CaNb3S6", "space_group": "P6_322", "property": "orbital make-up of the electronic states", "method": {"name": "r²SCAN, with Löwdin's projections of the states", "program": "our DFT code", "known_error": "In our tests on 61 crystals, our DFT code and VASP agreed within 0.05 eV on a centre and 1 point on a share nine times in ten, but another choice of orbitals often changes a share by 10 to 60% of itself, and typically moves a centre by 0.1 eV, or by 0.3 for an early metal's d and 0.7 for a metal's p."}, "notes": ["Our DFT code projects the states on free atoms' orbitals, made orthogonal by Löwdin's method, and our own script averages over energy, so counts and shares are approximate.", "A shell's centre is the mean energy of the middle 80% of its filled states, over all its element's atoms, and its marks are the means around their 10% and 90% points. Its count includes its share of the bonds, so a formally empty shell has one too.", "Energies are from the Fermi level, and states are counted down to −17 eV. A shell may have gaps between its marks, so its centre is a mean and needn't be a level. Weight in a distant band can pull a mark far out, and the centre too.", "Densities of states are of both spins, and are converged to about 5%, except beside narrow peaks and in dips. Those at the Fermi level are averaged over about 0.1 eV, so beside a steep edge they take in its tail.", "The rest of the states lies in shells that aren't named, such as most elements' outer s, or in no orbital, as between the atoms. Most metals' empty p shells aren't projected on, so their neighbours' counts and shares take in part of that weight.", "The empty d shell of Ca is projected on for the shares, and not for the counts.", "The d shell of Ca is wide enough to take in part of the neighbours' states, so its weight at the Fermi level can be too high."], "structure": {"cell": {"a": 5.835, "c": 14.247}, "sites": [["Ca", "2c", "1/3", "2/3", 0.25], ["Nb", "2a", 0, 0, 0], ["Nb", "4f", "1/3", "2/3", 0.5005], ["S", "12i", 0.0016, 0.3329, 0.6088]], "relaxed_in": "r²SCAN", "starting_structure": "a guess, made by putting other elements into another crystal's structure, and relaxing or resizing it with learned potentials"}, "values": {"filled_shells": {"Nb 4d": {"electrons_per_atom": 4.1, "centre_eV": null, "lower_mark_eV": null, "upper_mark_eV": -0.3}, "S 3p": {"electrons_per_atom": 4.6, "centre_eV": -3.56, "lower_mark_eV": -5.4, "upper_mark_eV": -2.0}}, "states_at_the_fermi_level_per_eV_per_atom": 0.38, "mean_states_per_eV_per_atom_in_ranges_from_the_fermi_level": {"−1.5 to 0 eV": 0.33, "−0.3 to 0 eV": 0.48, "0 to 0.3 eV": 0.27, "0 to 1.5 eV": 0.067}, "shares_at_the_fermi_level_percent": {"Nb 4d": 77, "S 3p": 15, "Ca 3d": 3, "the rest": 5}, "states_at_the_fermi_level_per_eV_per_atom_of_its_element": {"Ca 3d": 0.1, "Nb 4d": 0.97, "S 3p": 0.097}}, "ground_state": {"method": "r²SCAN", "program": "our DFT code", "energy_above_hull_meV_per_atom": 0, "magnetic_order": "none"}, "notes_on_the_results": {"notes": ["Part of Nb 4d lies far down, among the s bands, which pull its lower mark down to −8.9 eV, and can pull its centre too, which comes out at −2.95 eV, so neither is given as a value.", "Within 1.5 eV of the Fermi level the density of states, per eV and atom and averaged over about 0.1 eV, is highest (1.14) at −0.50 eV. It stays above half of that from −0.62 to −0.23 eV. Within 1.5 eV of the Fermi level it is lowest (0.000) at +1.25 eV."]}, "run_times": {"this_property": ["Our DFT code, r²SCAN single point with density of states, 2 runs (20 atoms, 147 k-points, 845-point k-mesh for the density of states): 39 to 42 s each on 16 vCPUs (AMD EPYC).", "Of these, the runs added for the analysis of the shells (methods run: r²SCAN) used 11 vCPU-minutes.", "Of these, the runs added for the analysis of the Fermi level (methods run: r²SCAN) used 10 vCPU-minutes.", "A calculation may also rest on runs that weren't added for it."]}}